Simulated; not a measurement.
{"material": "C2/m As₂Te₃(001) on R-3m GeSb₂Te₄(0001)", "family": "junctions of semiconductors and insulators", "design": {"substrate": "GeSb2Te4", "film": "As2Te3", "fit": 1}, "method": "One abrupt interface between two stoichiometric slabs in vacuum, at 0 K, with the film strained to the substrate. Indices are on the axes of each space group's standard setting. Each crystal was relaxed beforehand in r²SCAN+rVV10 in VASP. The learned potential PET-MAD ranked its faces and endings, and with D3 chose the arrangement, and but for magnetic metals and some other magnets set the film's thinning and inner displacements and each slab's far face, which DFT holds as they are. r²SCAN+rVV10 in our DFT code (PAW, 480 eV, dipole correction) relaxed up to 6 Å on each side of the interface, and the same atoms of each slab alone, for up to three pairs of endings. The values are those of the pair with the highest work of separation less the cost of its two cuts, which is the potential's less what the bare slabs gain in DFT. Band edges are those of the unstrained bulk crystals in HSE06, plus any spin–orbit shift, lined up by the atoms' potentials in each slab's middle, and followed to the interface along any field there. The spin–orbit shifts of GeSb₂Te₄ and As₂Te₃ are HSE06's own, on that build. They're how far the whole zone's edges move, against the mean potential, when the coupling is turned on.", "check_against_measurements": {"summary": "The valence offsets were compared with published measurements on 103 pairs, whatever face was measured, and the conduction offsets on 40, many of them derived from measured gaps. They were 0.91 and 0.93 eV off (root mean square). Half of the valence offsets were within 0.38 eV, but 19 missed by over 1 eV, and the worst by 3.9 eV. Sorted afterwards, those with a face that is said to be made neutral by a partly filled plane, or with a warning of a field, did no better than predicting no change, and those with a gap of over 6 eV were about 1.2 eV off. The work and the dipole are unchecked. About a fifth of the library was added after this comparison: most of its magnets, ordered alloys and semimetals, every crystal of over 24 atoms, and those with Pr, Nd or a noble gas.", "properties": {"valence offset": {"bar": "missed, with a mean error in a change of 0.92 eV, against a bar of 0.35 and 1.76 for predicting no change", "least_change_taken_as_resolved": "0.95 eV"}, "conduction offset": {"bar": "missed, with a mean error in a change of 0.70 eV, against a bar of 0.35 and 1.42 for predicting no change", "least_change_taken_as_resolved": "0.95 eV"}}}, "known_limit": "Our DFT code often warns that a k-mesh, which is shifted off Γ, lacks the crystal's symmetry. For 107 bulk crystals with that warning, the HSE06 gaps were within 0.1 eV of VASP's. Its effect on the slabs is untested.", "warnings": ["GeSb₂Te₄ is a small ordered cell, which stands for a crystal whose mixed atoms are usually disordered. Its gap and band edges may differ from a random one's by a few tenths of an eV.", "Nothing tests how far the two crystals would react in time, or whether this interface could be grown. Other faces, endings or oxygen contents can give very different values."], "caution": "Some of these results are doubtful; see the notes after them.", "substrate": {"formula": "GeSb2Te4", "space_group": "R-3m", "lattice_lengths_A": [4.26, 4.26, 41.25], "face": "(0001)", "cells_in_the_ending": 1, "outer_planes_before_relaxing": "Te, Sb at 1.7 Å", "on_the_relaxed_bare_face": "each element's outermost atom lies at a depth of 0.0 Å for Te, 1.7 Å for Sb and 5.4 Å for Ge", "hse06_gap_eV": 0.12, "r2scan_rvv10_gap_without_spin_orbit_coupling_eV": 0.31, "spin_orbit_coupling_included": true, "bare_ionisation_energy_eV": 4.57, "bare_electron_affinity_eV": 4.45}, "film": {"formula": "As2Te3", "space_group": "C2/m", "lattice_lengths_A": [14.653, 4.022, 10.022], "face": "(001)", "cells_in_the_ending": 1, "outer_planes_before_relaxing": "As, Te at 1.0 Å, Te at 1.5 Å, As at 3.0 Å", "on_the_relaxed_bare_face": "each element's outermost atom lies at a depth of 0.0 Å for As and 0.8 Å for Te", "note": "The lattice lengths are the unstrained crystal's, and the bare levels the strained film's.", "hse06_gap_eV": 0.58, "r2scan_rvv10_gap_without_spin_orbit_coupling_eV": 0.57, "spin_orbit_coupling_included": true, "bare_ionisation_energy_eV": 4.71, "bare_electron_affinity_eV": 4.13}, "fit": "4 cells of As₂Te₃(001) on 7 of GeSb₂Te₄(0001), with [110] along [10-10], in 110.0 Å² and 218 atoms; the film is strained by −1.9% and −4.9% in the plane and +3.7% along its normal", "values": {"valence_offset_eV": -0.05, "conduction_offset_eV": 0.4, "work_of_separation_J_per_m2": 0.31, "shortest_distance_across_A": 3.36, "interface_dipole_eV": 0.09, "alignment": "between types I and II, as the two valence edges are nearly level"}, "standard_errors": {}, "definitions": {"valence_offset_eV": "The film's valence edge less the substrate's.", "conduction_offset_eV": "The film's conduction edge less the substrate's.", "work_of_separation_J_per_m2": "The energy to part the interface into two relaxed slabs, with the film still strained.", "shortest_distance_across_A": "The shortest distance between an atom of the substrate and one of the film.", "interface_dipole_eV": "How far joining raises the film's levels against the substrate's, from where a common vacuum level puts them."}, "search": ["the learned potential PET-MAD, with D3's dispersion, relaxed 32 placings, and has a work of separation of 0.33 J/m² for this one", "GeSb₂Te₄ ends, before relaxing and in one cell of its face, in Te, Sb at 1.7 Å", "As₂Te₃ ends, before relaxing and in one cell of its face, in As, Te at 1.0 Å, Te at 1.5 Å, As at 3.0 Å"], "other_endings": [], "bonding": "shortest distance across 3.36 Å (As–Te, the film's atom first); contacts within 1.17 times their covalent radii and 0.7 Å of both atoms' shortest: none", "structure": {"cell_A": [[0.0, 7.378, 0.0], [-14.909, -3.689, 0.0], [0.0, 0.0, 71.68]], "symbols": "Te Sb Te Ge Te Sb Te Te Sb Te Ge Te Sb Te Te Sb Te Ge Te Sb Te Te Sb Te Ge Te Sb Te Te Sb Te Ge Te Sb Te Te Sb Te Ge Te Sb Te Te Sb Te Ge Te Sb Te Te Sb Te Ge Te Sb Te Te Sb Te Ge Te Sb Te Te Sb Te Ge Te Sb Te Te Sb Te Ge Te Sb Te Te Sb Te Ge Te Sb Te Te Sb Te Ge Te Sb Te Te Sb Te Ge Te Sb Te As Te Te As Te Te As Te Te As As Te Te As Te Te As Te Te As As Te Te As Te Te As Te Te As As Te Te As Te Te As Te Te As As Te Te As Te Te As Te Te As As Te Te As Te Te As Te Te As As Te Te As Te Te As Te Te As As Te Te As Te Te As Te Te As As Te Te As Te Te As Te Te As As Te Te As Te Te As Te Te As As Te Te As Te Te As Te Te As As Te Te As Te Te As Te Te As", "substrate_atoms": 98, "positions_from_the_learned_potential_A": [[-12.78, 2.46, 7.48], [-10.64, 1.23, 9.17], [-12.78, 0.0, 11.18], [-12.78, 2.46, 12.84], [-10.65, 1.23, 14.53], [-10.65, 3.69, 16.54], [-12.78, 2.46, 18.24], [-10.65, 1.23, 21.19], [-12.78, 0.0, 22.89], [-12.78, 2.46, 24.9], [-10.65, 1.23, 26.59], [-10.64, 3.7, 28.24], [-12.81, 2.48, 30.23], [-10.63, 1.24, 31.89], [-8.52, 2.46, 7.48], [-6.38, 1.23, 9.17], [-8.52, 0.0, 11.18], [-8.52, 2.46, 12.84], [-6.39, 1.23, 14.53], [-6.39, 3.69, 16.54], [-8.52, 2.46, 18.24], [-6.39, 1.23, 21.19], [-8.52, 0.0, 22.89], [-8.52, 2.46, 24.9], [-6.39, 1.23, 26.59], [-6.38, 3.69, 28.24], [-8.52, 2.47, 30.23], [-6.4, 1.2, 31.93], [-10.65, -1.23, 7.48], [-8.51, 4.92, 9.17], [-10.65, 3.69, 11.18], [-10.65, -1.23, 12.84], [-8.52, 4.92, 14.53], [-8.52, -0.0, 16.54], [-10.65, -1.23, 18.24], [-8.52, 4.92, 21.19], [-10.65, 3.69, 22.89], [-10.65, -1.23, 24.9], [-8.52, 4.92, 26.59], [-8.51, -0.01, 28.25], [-10.65, -1.26, 30.25], [-8.54, 4.88, 31.98], [-4.26, 2.46, 7.48], [-2.12, 1.23, 9.17], [-4.26, 0.0, 11.18], [-4.26, 2.46, 12.84], [-2.13, 1.23, 14.53], [-2.13, 3.69, 16.54], [-4.26, 2.46, 18.24], [-2.13, 1.23, 21.19], [-4.26, 0.0, 22.89], [-4.26, 2.46, 24.9], [-2.13, 1.23, 26.59], [-2.14, 3.7, 28.27], [-4.24, 2.47, 30.27], [-2.16, 1.24, 31.98], [-6.39, -1.23, 7.48], [-4.25, 4.92, 9.17], [-6.39, 3.69, 11.18], [-6.39, -1.23, 12.84], [-4.26, 4.92, 14.53], [-4.26, -0.0, 16.54], [-6.39, -1.23, 18.24], [-4.26, 4.92, 21.19], [-6.39, 3.69, 22.89], [-6.39, -1.23, 24.9], [-4.26, 4.92, 26.59], [-4.26, -0.0, 28.26], [-6.4, -1.28, 30.26], [-4.26, 4.92, 31.99], [-14.91, -1.23, 7.48], [-12.77, -2.46, 9.17], [-14.91, -3.69, 11.18], [-14.91, -1.23, 12.84], [-12.78, -2.46, 14.53], [-12.78, -0.0, 16.54], [-14.91, -1.23, 18.24], [-12.78, -2.46, 21.19], [-14.91, -3.69, 22.89], [-14.91, -1.23, 24.9], [-12.78, -2.46, 26.59], [-12.79, 0.0, 28.26], [-14.9, -1.21, 30.28], [-12.8, -2.45, 31.97], [-2.13, 6.15, 7.48], [-14.9, 1.23, 9.17], [-2.13, 3.69, 11.18], [-2.13, 6.15, 12.84], [-0.0, 4.92, 14.53], [-0.0, 7.38, 16.54], [-2.13, 6.15, 18.24], [-0.0, 4.92, 21.19], [-2.13, 3.69, 22.89], [-2.13, 6.15, 24.9], [-0.0, 4.92, 26.59], [-0.0, 0.02, 28.27], [-2.16, 6.14, 30.26], [-14.89, 1.29, 31.95], [-8.72, 2.25, 64.2], [-5.6, 5.54, 63.32], [-6.59, 1.66, 62.71], [-7.28, 4.29, 61.3], [-7.9, -0.69, 60.15], [-5.16, 3.76, 59.49], [-5.79, -1.21, 58.34], [-6.46, 1.32, 56.86], [-7.44, 4.83, 56.34], [-8.06, -0.2, 55.3], [-5.22, 3.99, 53.96], [-5.83, -1.04, 52.93], [-6.81, 2.47, 52.41], [-7.48, 5.0, 50.92], [-8.11, 0.04, 49.79], [-5.37, 4.51, 49.12], [-6.0, -0.45, 47.99], [-6.67, 2.08, 46.5], [-7.65, -1.79, 45.98], [-8.26, 0.56, 44.94], [-5.42, 4.76, 43.61], [-6.03, -0.27, 42.57], [-7.02, 3.23, 42.05], [-7.68, -1.62, 40.56], [-8.29, 0.8, 39.42], [-5.57, 5.26, 38.75], [-6.2, 0.28, 37.58], [-6.84, 2.91, 36.15], [-7.86, -0.96, 35.56], [-8.5, 1.42, 34.67], [-12.45, 1.33, 64.2], [-9.32, 4.62, 63.32], [-10.32, 0.74, 62.71], [-11.01, 3.37, 61.3], [-11.63, -1.62, 60.15], [-8.89, 2.83, 59.49], [-9.52, -2.13, 58.34], [-10.19, 0.4, 56.86], [-11.17, 3.9, 56.34], [-11.78, -1.12, 55.3], [-8.95, 3.07, 53.96], [-9.55, -1.96, 52.93], [-10.54, 1.55, 52.41], [-11.2, 4.07, 50.92], [-11.83, -0.88, 49.79], [-9.09, 3.59, 49.12], [-9.73, -1.37, 47.99], [-10.39, 1.16, 46.5], [-11.38, -2.71, 45.98], [-11.99, -0.36, 44.94], [-9.15, 3.84, 43.61], [-9.76, -1.19, 42.57], [-10.74, 2.31, 42.05], [-11.41, -2.54, 40.56], [-12.03, -0.14, 39.42], [-9.29, 4.33, 38.74], [-9.93, -0.65, 37.59], [-10.64, 1.97, 36.21], [-11.57, -1.92, 35.6], [-12.26, 0.45, 34.74], [-1.26, 4.1, 64.2], [-13.05, 3.7, 63.32], [-14.05, -0.18, 62.71], [-14.73, 2.44, 61.3], [-0.44, 1.15, 60.15], [-12.62, 1.91, 59.49], [-13.25, -3.06, 58.34], [-13.91, -0.53, 56.86], [-14.9, 2.98, 56.34], [-0.6, 1.64, 55.3], [-12.67, 2.15, 53.96], [-13.28, -2.88, 52.93], [-14.26, 0.62, 52.41], [-0.02, 6.84, 50.92], [-0.65, 1.89, 49.79], [-12.82, 2.67, 49.12], [-13.45, -2.29, 47.99], [-14.12, 0.24, 46.5], [-0.2, 0.06, 45.98], [-0.81, 2.41, 44.94], [-12.88, 2.91, 43.61], [-13.49, -2.12, 42.57], [-14.47, 1.39, 42.05], [-0.23, 0.23, 40.56], [-0.85, 2.62, 39.4], [-13.02, 3.37, 38.79], [-13.65, -1.62, 37.61], [-14.37, 1.0, 36.3], [-0.38, 0.79, 35.59], [-1.02, 3.18, 34.75], [-4.99, 3.17, 64.2], [-1.87, 6.47, 63.32], [-2.86, 2.58, 62.71], [-3.55, 5.21, 61.3], [-4.17, 0.23, 60.15], [-1.44, 4.68, 59.49], [-2.07, -0.29, 58.34], [-2.73, 2.24, 56.86], [-3.72, 5.75, 56.34], [-4.33, 0.72, 55.3], [-1.49, 4.92, 53.96], [-2.1, -0.11, 52.93], [-3.08, 3.39, 52.41], [-3.75, 5.92, 50.92], [-4.38, 0.96, 49.79], [-1.64, 5.43, 49.12], [-2.27, 0.48, 47.99], [-2.94, 3.01, 46.5], [-3.92, -0.86, 45.98], [-4.53, 1.48, 44.94], [-1.7, 5.68, 43.61], [-2.3, 0.65, 42.57], [-3.29, 4.16, 42.05], [-3.95, -0.69, 40.56], [-4.56, 1.71, 39.4], [-1.84, 6.15, 38.79], [-2.47, 1.15, 37.59], [-3.13, 3.78, 36.26], [-4.14, -0.1, 35.55], [-4.7, 2.3, 34.67]], "relaxed_positions_A": [[-12.78, 2.46, 7.48], [-10.64, 1.23, 9.17], [-12.78, 0.0, 11.18], [-12.78, 2.46, 12.84], [-10.65, 1.23, 14.53], [-10.65, 3.69, 16.54], [-12.78, 2.46, 18.24], [-10.65, 1.23, 21.19], [-12.78, 0.0, 22.89], [-12.78, 2.46, 24.9], [-10.65, 1.23, 26.59], [-10.64, 3.7, 28.26], [-12.81, 2.49, 30.25], [-10.63, 1.27, 31.92], [-8.52, 2.46, 7.48], [-6.38, 1.23, 9.17], [-8.52, 0.0, 11.18], [-8.52, 2.46, 12.84], [-6.39, 1.23, 14.53], [-6.39, 3.69, 16.54], [-8.52, 2.46, 18.24], [-6.39, 1.23, 21.19], [-8.52, 0.0, 22.89], [-8.52, 2.46, 24.9], [-6.39, 1.23, 26.59], [-6.38, 3.7, 28.25], [-8.52, 2.47, 30.25], [-6.39, 1.22, 31.96], [-10.65, -1.23, 7.48], [-8.51, 4.92, 9.17], [-10.65, 3.69, 11.18], [-10.65, -1.23, 12.84], [-8.52, 4.92, 14.53], [-8.52, 0.0, 16.54], [-10.65, -1.23, 18.24], [-8.52, 4.92, 21.19], [-10.65, 3.69, 22.89], [-10.65, -1.23, 24.9], [-8.52, 4.92, 26.59], [-8.52, -0.01, 28.26], [-10.66, -1.25, 30.28], [-8.53, 4.9, 32.0], [-4.26, 2.46, 7.48], [-2.12, 1.23, 9.17], [-4.26, 0.0, 11.18], [-4.26, 2.46, 12.84], [-2.13, 1.23, 14.53], [-2.13, 3.69, 16.54], [-4.26, 2.46, 18.24], [-2.13, 1.23, 21.19], [-4.26, 0.0, 22.89], [-4.26, 2.46, 24.9], [-2.13, 1.23, 26.59], [-2.13, 3.71, 28.28], [-4.25, 2.48, 30.29], [-2.15, 1.25, 32.01], [-6.39, -1.23, 7.48], [-4.25, 4.92, 9.17], [-6.39, 3.69, 11.18], [-6.39, -1.23, 12.84], [-4.26, 4.92, 14.53], [-4.26, 0.0, 16.54], [-6.39, -1.23, 18.24], [-4.26, 4.92, 21.19], [-6.39, 3.69, 22.89], [-6.39, -1.23, 24.9], [-4.26, 4.92, 26.59], [-4.26, 0.0, 28.27], [-6.4, -1.27, 30.29], [-4.26, 4.93, 32.01], [-14.91, -1.23, 7.48], [-12.77, -2.46, 9.17], [-14.91, -3.69, 11.18], [-14.91, -1.23, 12.84], [-12.78, -2.46, 14.53], [-12.78, 0.0, 16.54], [-14.91, -1.23, 18.24], [-12.78, -2.46, 21.19], [-14.91, -3.69, 22.89], [-14.91, -1.23, 24.9], [-12.78, -2.46, 26.59], [-12.78, 0.01, 28.28], [-14.91, -1.21, 30.31], [-12.8, -2.44, 32.0], [-2.13, 6.15, 7.48], [-14.9, 1.23, 9.17], [-2.13, 3.69, 11.18], [-2.13, 6.15, 12.84], [0.0, 4.92, 14.53], [0.0, 7.38, 16.54], [-2.13, 6.15, 18.24], [0.0, 4.92, 21.19], [-2.13, 3.69, 22.89], [-2.13, 6.15, 24.9], [0.0, 4.92, 26.59], [-0.01, 0.02, 28.28], [-2.15, 6.16, 30.28], [-14.89, 1.3, 31.97], [-8.74, 2.32, 64.16], [-5.62, 5.62, 63.27], [-6.61, 1.73, 62.66], [-7.3, 4.36, 61.25], [-7.92, -0.62, 60.1], [-5.18, 3.83, 59.44], [-5.81, -1.14, 58.3], [-6.48, 1.39, 56.81], [-7.46, 4.9, 56.29], [-8.07, -0.13, 55.25], [-5.24, 4.07, 53.91], [-5.84, -0.96, 52.88], [-6.83, 2.54, 52.36], [-7.49, 5.07, 50.87], [-8.13, 0.11, 49.74], [-5.39, 4.58, 49.07], [-6.02, -0.37, 47.94], [-6.68, 2.16, 46.45], [-7.67, -1.71, 45.93], [-8.28, 0.64, 44.9], [-5.44, 4.83, 43.56], [-6.05, -0.2, 42.52], [-7.03, 3.31, 42.0], [-7.7, -1.54, 40.51], [-8.3, 0.85, 39.33], [-5.58, 5.29, 38.76], [-6.2, 0.27, 37.55], [-6.85, 2.89, 36.19], [-7.84, -1.0, 35.54], [-8.47, 1.4, 34.69], [-12.47, 1.4, 64.16], [-9.34, 4.7, 63.27], [-10.34, 0.81, 62.66], [-11.02, 3.44, 61.25], [-11.65, -1.54, 60.1], [-8.91, 2.91, 59.44], [-9.54, -2.06, 58.3], [-10.21, 0.47, 56.81], [-11.19, 3.98, 56.29], [-11.8, -1.05, 55.25], [-8.96, 3.15, 53.91], [-9.57, -1.88, 52.88], [-10.56, 1.62, 52.36], [-11.22, 4.15, 50.87], [-11.85, -0.81, 49.74], [-9.11, 3.66, 49.07], [-9.75, -1.29, 47.94], [-10.41, 1.24, 46.45], [-11.4, -2.64, 45.93], [-12.01, -0.29, 44.9], [-9.17, 3.91, 43.56], [-9.78, -1.12, 42.52], [-10.76, 2.39, 42.0], [-11.43, -2.47, 40.51], [-12.04, -0.09, 39.32], [-9.3, 4.35, 38.76], [-9.92, -0.66, 37.56], [-10.63, 1.94, 36.22], [-11.55, -1.96, 35.59], [-12.24, 0.42, 34.75], [-1.28, 4.17, 64.16], [-13.07, 3.77, 63.27], [-14.07, -0.11, 62.66], [-14.75, 2.52, 61.25], [-0.46, 1.22, 60.1], [-12.64, 1.99, 59.44], [-13.27, -2.98, 58.3], [-13.93, -0.45, 56.81], [-14.92, 3.06, 56.29], [-0.62, 1.72, 55.25], [-12.69, 2.22, 53.91], [-13.3, -2.81, 52.88], [-14.28, 0.7, 52.36], [-0.04, 6.92, 50.87], [-0.67, 1.96, 49.74], [-12.84, 2.74, 49.07], [-13.47, -2.22, 47.94], [-14.14, 0.31, 46.45], [-0.22, 0.13, 45.93], [-0.83, 2.48, 44.9], [-12.9, 2.99, 43.56], [-13.5, -2.04, 42.52], [-14.49, 1.46, 42.0], [-0.25, 0.3, 40.51], [-0.86, 2.67, 39.32], [-13.03, 3.41, 38.79], [-13.64, -1.62, 37.57], [-14.36, 0.98, 36.31], [-0.37, 0.77, 35.58], [-1.01, 3.17, 34.76], [-5.01, 3.25, 64.16], [-1.89, 6.54, 63.27], [-2.88, 2.66, 62.66], [-3.57, 5.28, 61.25], [-4.19, 0.3, 60.1], [-1.46, 4.75, 59.44], [-2.09, -0.21, 58.3], [-2.75, 2.32, 56.81], [-3.74, 5.82, 56.29], [-4.35, 0.79, 55.25], [-1.51, 4.99, 53.91], [-2.12, -0.04, 52.88], [-3.1, 3.47, 52.36], [-3.77, 5.99, 50.87], [-4.4, 1.04, 49.74], [-1.66, 5.51, 49.07], [-2.29, 0.55, 47.94], [-2.96, 3.08, 46.45], [-3.94, -0.79, 45.93], [-4.55, 1.56, 44.9], [-1.72, 5.76, 43.56], [-2.32, 0.73, 42.52], [-3.31, 4.23, 42.0], [-3.97, -0.62, 40.51], [-4.58, 1.76, 39.32], [-1.85, 6.18, 38.79], [-2.47, 1.15, 37.56], [-3.13, 3.77, 36.27], [-4.12, -0.12, 35.53], [-4.7, 2.3, 34.7]], "largest_force_eV_per_A": 0.01}, "notes_on_the_results": {"warnings": ["Spin–orbit coupling may close or invert GeSb₂Te₄'s gap, so its edges may be out by a few tenths of an eV.", "The comparison with measurements had no search of the whole zone, and took every spin–orbit shift from r²SCAN, so it doesn't test how the edges of GeSb₂Te₄ and As₂Te₃ are found here."]}, "run_times": ["structure search with the learned potential PET-MAD and D3 (218 atoms): 304 s on 16 vCPUs (AMD EPYC).", "r²SCAN+rVV10 potentials and edges of a bulk crystal in our DFT code, 2 runs (7 to 10 atoms): 6 to 18 s each on 16 vCPUs (AMD EPYC, Intel Xeon).", "HSE06 band edges of a bulk crystal in our DFT code, 2 runs (7 to 10 atoms): 19 to 31 s each on 16 vCPUs (AMD EPYC).", "r²SCAN+rVV10 relaxation of a slab in our DFT code, 3 runs (98 to 218 atoms): 36 to 1,231 s each on 16 vCPUs (AMD EPYC, Intel Xeon).", "r²SCAN+rVV10 single point of a slab in our DFT code (218 atoms): 723 s on 60 vCPUs (Intel Xeon).", "r²SCAN+rVV10 single point of a slab in our DFT code, 2 runs (98 to 120 atoms): 78 to 274 s each on 16 vCPUs (AMD EPYC, Intel Xeon).", "r²SCAN+rVV10 single point of a slab in our DFT code, with no result as it stopped with an error, 2 runs: 571 to 705 s each on 16 vCPUs (AMD EPYC).", "HSE06 band edges of GeSb₂Te₄, at listed points and over the zone, in our DFT code (7 atoms): 35 s on 16 vCPUs (Intel Xeon).", "HSE06 band edges of GeSb₂Te₄ over the zone, without and with spin–orbit coupling, each started from r²SCAN, in our DFT code (7 atoms): 131 s on 16 vCPUs (Intel Xeon).", "HSE06 band edges of As₂Te₃, at listed points and over the zone, in our DFT code (10 atoms): 22 s on 16 vCPUs (AMD EPYC).", "HSE06 band edges of As₂Te₃ over the zone, without and with spin–orbit coupling, each started from r²SCAN, in our DFT code (10 atoms): 510 s on 16 vCPUs (Intel Xeon)."]}